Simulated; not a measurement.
{"reaction": "MoO2Cl2 + Zn(C2H5)2 → MoO2(C2H5)Cl + Zn(C2H5)Cl", "what": "Exchange of ligands in the gas: Cl on Mo changes places with C2H5 on the Zn of Zn(C2H5)2.", "about": "One reaction of two uncharged molecules in the gas. The first is a precursor for atomic layer or chemical vapour deposition, a fragment of one or the product of its earlier exchanges, and the other a co-reactant, etchant, by-product or radical that it may meet. Such reactions run where doses overlap, and are only analogues of those on a surface. The reaction was listed by rule, so the same pair may react faster in another way, and its molecules may never have been made. Each is taken as a monomer, though some, such as BH3 and many of Al's, dimerise. Formulas show which atoms are joined, and no multiple bonds.", "method": {"program": "PySCF 2.15.1, in Gaussian basis sets with density fitting. Elements beyond Kr have scalar-relativistic core potentials, and lighter ones no relativity.", "search": "The learned potential OrbMol-v2 searched each molecule's shapes, conformers and spins. It sought the path from random guesses with the bonds half made, and by drawing the free molecules together, and followed each saddle down on both sides. Isomers of one complex are taken to interconvert freely.", "structures": "The lowest few forms of each molecule and the lowest path's saddles were relaxed in ωB97X-D3(BJ), in def2-TZVP with def2-SVP on C and H. So were that path's intermediates, and the reactants' complex and the deepest one where the potential binds them by over 34 kJ/mol, in one whole spin. That functional also gave the harmonic vibrations (by finite differences), the dipoles, the Mayer bond orders and the Hirshfeld charges, whose free atoms are spherical, spin-restricted Hartree–Fock ones.", "energies": "Single points on those structures in def2-TZVPD, with no counterpoise correction. ωB97M-V is the main method, and each molecule has the spin that is lowest in it. Open shells are unrestricted, and so is a singlet saddle, pair's complex or molecule with a partly filled d shell, where ωB97X-D3(BJ) finds that lower. Those states were tested for stability only in that functional, from which the others start. The d⁰ molecules of Cr, Ru and Os were tested too, unless a doubt says otherwise, but are taken as open shells only where all four functionals prefer that by 8 kJ/mol or more, since exact exchange favours it. Other singlet molecules are restricted and untested. r²SCAN has no exact exchange, and usually puts barriers too low. Spin–orbit coupling is left out, but for the levels of free O, OH and halogen atoms, which are from separate first-order PBE0 runs in our DFT code.", "CCSD(T)": "On restricted Hartree–Fock orbitals with a frozen core, in def2-TZVPP, plus MP2's change on going to def2-QZVPP. It isn't extrapolated to a complete basis. Transition metals' outer s and p shells, and the d shells of Ga to Br and In to I, are correlated in these valence bases with no counterpoise correction, which overbinds their saddles and complexes (by up to 26 kJ/mol, or 39%, in a few tests in MP2).", "thermal_terms": "Ideal gases at 1 bar, of rigid rotors with unscaled harmonic vibrations, each in one conformer. The entropy of modes under about 100 cm⁻¹ is damped by Grimme's formula. All the methods share these terms.", "rates": "Transition-state theory from the free reactants over each saddle, with Eckart's tunnelling. That is in series with their meeting, as hard spheres 5 Å across, and with the products' parting, by detailed balance with such a meeting (or for a single product, with its falling apart at kT/h). They're forward rates, in the limit of high pressure, with any complex in a steady state. An error of 10 kJ/mol changes one eightfold at 300 °C. The shared entropies' error can be tenfold too, and isn't in the spread."}, "known_errors": ["Against measurements on small molecules, ωB97M-V missed three of our five marks. Its reaction enthalpies are off by 7 kJ/mol on average (8%) in 27 cases with no transition metal, which passed, and by 20 (24%) in 14 with one, which missed. Its 16 rates of abstraction are off threefold on average, which passed. Its 12 other rates are off twentyfold, and their changes between like cases by 106%, which missed. The worst are its only two of transition metals: Ti(NMe2)4 with NH3 is ten million times too slow, for no known reason, and Fe(CO)4 with H2, which changes spin, 20,000 times too fast. Its 20 activation energies are off by 7 kJ/mol (42%), which missed. In that order CCSD(T), which lacks that Ti case, is off by 6%, 16%, elevenfold, eightfold and 21%. Four more cases have no calculated rate. Nearly all the rates are of silanes and germanes, and none is of Mo, W, Ru, Rh or Ir, nor of an exchange between centres, a silylation, an addition to an oxo or a transfer of O.", "In 47 random cases with a rate, most of them small, a separate search from other random starts gave one over ten times higher in 1 (2%), by 300,000 times, and over ten times lower in 2.", "DFT refines only the potential's lowest saddle for a stage, unless that fails. "], "molecules": {"MoO2Cl2": {"spin": "singlet", "reacting_bonds": ["Mo–Cl 2.24 Å, order 1.00"], "charges_e": ["Mo +0.89"], "dipole_D": 1.02, "symmetry_number": 2}, "Zn(C2H5)2": {"spin": "singlet", "reacting_bonds": ["Zn–C 1.96 Å, order 0.97"], "charges_e": ["Zn +0.48"], "dipole_D": 0.13, "symmetry_number": 2}, "MoO2(C2H5)Cl": {"spin": "singlet", "reacting_bonds": ["Mo–C 2.09 Å, order 1.02"], "charges_e": ["Mo +0.88"], "dipole_D": 2.95, "symmetry_number": 1}, "Zn(C2H5)Cl": {"spin": "singlet", "reacting_bonds": ["Zn–Cl 2.11 Å, order 1.02"], "charges_e": ["Zn +0.50"], "dipole_D": 2.61, "symmetry_number": 1}}, "reaction_enthalpy_at_298_K_kJ_mol": {"ωB97M-V": -57.4, "PW6B95-D3(BJ)": -54.5, "PBE0-D3(BJ)": -54.7, "r²SCAN-D4": -48.3, "CCSD(T)": -49.8, "range": "9.1 kJ/mol, 17% of their mean size", "signs": "agree"}, "of_which_zero_point_kJ_mol": 0.5, "reaction_entropy_at_298_K_J_mol_K": 5.7, "ωB97M-V_reaction_free_energy_at_1_bar_kJ_mol": {"100 °C": -59.6, "200 °C": -60.2, "300 °C": -60.9, "400 °C": -61.5}, "paths": [{"whole_spin": "singlet", "tries": 176, "path": "The lowest found. A lower one may exist.", "stages": [{"saddle_between": "the reactants' complex and the products' complex, by descents in DFT", "imaginary_mode_cm-1": "102i", "enthalpy_over_the_free_reactants_at_298_K_kJ_mol": {"ωB97M-V": 3.5, "PW6B95-D3(BJ)": -4.4, "PBE0-D3(BJ)": 0.8, "r²SCAN-D4": -3.2, "range": "7.9 kJ/mol, of values near zero", "signs": "differ"}, "of_which_zero_point_kJ_mol": 3.1, "entropy_at_298_K_J_mol_K": -186.3, "parting": ["Mo–Cl 2.29 Å, order 0.96", "Zn–C 1.99 Å, order 0.86"], "forming": ["Mo–C 2.97 Å, order 0.18", "Zn–Cl 2.96 Å, order 0.06"], "charge_on_the_first_reactants_atoms_e": -0.02, "structure_Å": "Mo 0.00 0.00 0.00; Cl -0.12 2.21 0.60; Cl -2.20 -0.37 -0.22; O 0.64 -0.44 -1.46; O 0.51 -1.08 1.16; Zn 2.11 0.80 1.96; C 1.69 0.95 3.85; H 2.02 1.94 4.22; H 2.31 0.22 4.41; C 0.21 0.74 4.17; H -0.43 1.48 3.66; H -0.14 -0.26 3.85; H 0.00 0.82 5.25; C 2.88 0.73 0.12; H 3.61 1.54 0.33; H 2.37 1.11 -0.77; C 3.62 -0.58 -0.18; H 4.23 -0.92 0.68; H 4.30 -0.48 -1.04; H 2.92 -1.40 -0.42"}], "lowest_complexes_found": [{"what": "the products' complex", "enthalpy_over_the_free_reactants_at_298_K_kJ_mol": {"ωB97M-V": -103.2, "PW6B95-D3(BJ)": -103.3, "PBE0-D3(BJ)": -99.9, "r²SCAN-D4": -98.2, "range": "5.1 kJ/mol, 5% of their mean size", "signs": "agree"}, "entropy_at_298_K_J_mol_K": -172.7, "parting": ["Mo–Cl 2.78 Å, order 0.40", "Zn–C 4.11 Å, order 0.00"], "forming": ["Mo–C 2.10 Å, order 1.06", "Zn–Cl 2.23 Å, order 0.66"], "other_bonds_between_the_two": ["O–Zn 2.11 Å, order 0.28"], "charge_on_the_first_reactants_atoms_e": -0.25}]}], "rates": {"°C": [100, 200, 300, 400], "log10_rate_constant_cm3_per_molecule_and_s": {"ωB97M-V": [-16.7, -16.6, -16.4, -16.3], "PW6B95-D3(BJ)": [-15.6, -15.7, -15.7, -15.7], "PBE0-D3(BJ)": [-16.4, -16.3, -16.2, -16.1], "r²SCAN-D4": [-15.8, -15.8, -15.8, -15.8], "range": [1.1, 0.9, 0.7, 0.6]}, "ωB97M-V_log10_chance_per_collision": [-7.1, -7.0, -6.9, -6.8], "ωB97M-V_limited_at_300_°C_by": "a saddle", "ωB97M-V_tunnelling_factor_at_the_highest_saddle": [1.0, 1.0, 1.0, 1.0]}, "run_times": ["search over shapes, conformers and spins, with the learned potential OrbMol-v2, 4 runs (5 to 15 atoms): 19 to 30 s each on 4 vCPUs (AMD EPYC).", "ωB97X-D3(BJ) relaxations and vibrations, and single points in four functionals, in PySCF, 3 runs (5 to 15 atoms): 182 to 433 s each on 8 vCPUs (AMD EPYC, Intel Xeon).", "ωB97X-D3(BJ) relaxations and vibrations, and single points in four functionals, in PySCF (9 atoms): 205 s on 4 vCPUs (AMD EPYC).", "search for a reaction's path, with the learned potential OrbMol-v2, 2 runs (20 atoms): 407 to 670 s each on 16 vCPUs (AMD EPYC, Intel Xeon).", "ωB97X-D3(BJ) saddle search and vibrations, and single points in four functionals, in PySCF (20 atoms): 3,539 s on 16 vCPUs (Intel Xeon).", "ωB97X-D3(BJ) relaxation of a complex, its vibrations, and single points in four functionals, in PySCF (20 atoms): 1,748 s on 16 vCPUs (Intel Xeon).", "CCSD(T) in a triple-zeta basis, and MP2 in that and a quadruple-zeta one, in PySCF, 2 runs (5 to 9 atoms): 304 to 350 s each on 8 vCPUs (AMD EPYC).", "CCSD(T) in a triple-zeta basis, and MP2 in that and a quadruple-zeta one, in PySCF, 2 runs (11 to 15 atoms): 1,087 to 1,568 s each on 16 vCPUs (AMD EPYC, Intel Xeon)."]}